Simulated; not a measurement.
{"formula": "HfMn4Pt15", "space_group": "P4/mmm", "property": "orbital make-up of the electronic states", "method": {"name": "r²SCAN, with Löwdin's projections of the states", "program": "our DFT code", "known_error": "In our tests on 61 crystals, our DFT code and VASP agreed within 0.05 eV on a centre and 1 point on a share nine times in ten, but another choice of orbitals often changes a share by 10 to 60% of itself, and typically moves a centre by 0.1 eV, or by 0.3 for an early metal's d and 0.7 for a metal's p."}, "notes": ["Our DFT code projects the states on free atoms' orbitals, made orthogonal by Löwdin's method, and our own script averages over energy, so counts and shares are approximate.", "A shell's centre is the mean energy of the middle 80% of its filled states, over all its element's atoms, and its marks are the means around their 10% and 90% points. Its count includes its share of the bonds, so a formally empty shell has one too.", "Energies are from the Fermi level, and states are counted down to −12 eV, or −17 for Hf 5d. A shell may have gaps between its marks, so its centre is a mean and needn't be a level. Weight in a distant band can pull a mark far out, and the centre too.", "Densities of states are of both spins, and are converged to about 5%, except beside narrow peaks and in dips. Those at the Fermi level are averaged over about 0.1 eV, so beside a steep edge they take in its tail.", "The rest of the states lies in shells that aren't named, such as most elements' outer s, or in no orbital, as between the atoms. Most metals' empty p shells aren't projected on, so their neighbours' counts and shares take in part of that weight.", "These states are calculated without spin–orbit coupling, which would split Hf 5d and Pt 5d.", "The remaining notes are on the crystal's structure and ground state.", "r²SCAN can give a metal moments that are too large, or that the real one lacks, and can choose the wrong order."], "values": {"filled_shells": {"Hf 5d": {"electrons_per_atom": 2.9, "centre_eV": -3.91, "lower_mark_eV": -6.5, "upper_mark_eV": -1.0}, "Mn 3d": {"electrons_per_atom": 5.5, "centre_eV": -2.85, "lower_mark_eV": -5.2, "upper_mark_eV": -0.9}, "Pt 5d": {"electrons_per_atom": 9.0, "centre_eV": -3.48, "lower_mark_eV": -5.9, "upper_mark_eV": -1.0}}, "states_at_the_fermi_level_per_eV_per_atom": 0.69, "mean_states_per_eV_per_atom_in_ranges_from_the_fermi_level": {"−1.5 to 0 eV": 0.99, "−0.3 to 0 eV": 0.73, "0 to 0.3 eV": 0.61, "0 to 1.5 eV": 0.28}, "shares_at_the_fermi_level_percent": {"Pt 5d": 81, "Mn 3d": 5, "Hf 5d": 2, "the rest": 12}, "states_at_the_fermi_level_per_eV_per_atom_of_its_element": {"Hf 5d": 0.27, "Mn 3d": 0.19, "Pt 5d": 0.75}}, "structure": {"cell": {"a": 3.932, "c": 19.638}, "sites": [["Hf", "1a", 0, 0, 0], ["Mn", "2g", 0, 0, 0.2044], ["Mn", "2g", 0, 0, 0.401], ["Pt", "1c", 0.5, 0.5, 0], ["Pt", "2e", 0, 0.5, 0.5], ["Pt", "2h", 0.5, 0.5, 0.2025], ["Pt", "2h", 0.5, 0.5, 0.4011], ["Pt", "4i", 0, 0.5, 0.1027], ["Pt", "4i", 0, 0.5, 0.3022]], "relaxed_in": "r²SCAN", "starting_structure": "a guess, made by putting other elements into another crystal's structure, and relaxing or resizing it with learned potentials"}, "ground_state": {"method": "r²SCAN", "program": "our DFT code", "energy_above_hull_meV_per_atom": 3, "magnetic_order": "ferromagnetic"}, "notes_on_the_results": {"notes": ["Within 1.5 eV of the Fermi level the density of states, per eV and atom and averaged over about 0.1 eV, is highest (1.39) at −0.85 eV. Within 1.5 eV of the Fermi level it is lowest (0.097) at +1.10 eV."]}, "run_times": {"this_property": ["Our DFT code, r²SCAN single point with density of states (20 atoms, 243 k-points, 1,156-point k-mesh for the density of states, spin-polarised): 5.6 min on 16 vCPUs (Intel Xeon)."]}}